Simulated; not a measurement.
{"formula": "La2Cu2In", "space_group": "Pbam", "property": "Bader charges", "method": {"name": "r²SCAN, with Bader's analysis of the density", "program": "our DFT code", "known_error": "In our tests on over 100 crystals, our DFT code's and VASP's mean charges of an element differed by 0.01 e in the median, and by about 0.3 e at most, in perchlorates, where our DFT code's match a calculation with all the electrons."}, "notes": ["Sites are numbered by element in the order of the structure's list, and are given only where an element's atoms differ by 0.05 e or more.", "A Bader charge is not an oxidation state: in a salt it's usually smaller, and in an alloy it also counts how the atoms share the space.", "Our own script averages the atoms' charges, and gives any maximum of the density on a bond between two like atoms of a non-metal or metalloid to those atoms.", "Electrons between the atoms, as in an electride, count as an atom's unless the density has a maximum there."], "values": {"mean_charges_e": {"La": 1.32, "Cu": -0.86, "In": -0.93}, "charges_of_unlike_sites_e": {"Cu1": -0.81, "Cu2": -0.91}, "mean_basin_volumes_Å3": {"La": 23.9, "Cu": 20.7, "In": 32.6}}, "structure": {"cell": {"a": 7.701, "b": 16.382, "c": 3.865}, "sites": [["La", "4g", 0.0914, 0.2155, 0], ["La", "4g", 0.2343, 0.4674, 0], ["Cu", "4h", 0.0402, 0.0734, 0.5], ["Cu", "4h", 0.2053, 0.8219, 0.5], ["In", "4h", 0.0864, 0.6316, 0.5]], "relaxed_in": "r²SCAN", "starting_structure": "a guess, made by putting other elements into another crystal's structure, and relaxing or resizing it with learned potentials"}, "ground_state": {"method": "r²SCAN", "program": "our DFT code", "energy_above_hull_meV_per_atom": 8, "magnetic_order": "none"}, "run_times": {"this_property": ["Our DFT code, r²SCAN single point with Bader charges (20 atoms, 200 k-points): 88 s on 16 vCPUs (Intel Xeon)."]}}